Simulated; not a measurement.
{"material": "P4₂/mnm GeO₂(110) on Fm-3m Cs₂GeF₆(110)", "family": "junctions of semiconductors and insulators", "design": {"substrate": "Cs2GeF6", "film": "GeO2", "fit": 1}, "method": "One abrupt interface between two stoichiometric slabs in vacuum, at 0 K, with the film strained to the substrate. Indices are on the axes of each space group's standard setting. Each crystal was relaxed beforehand in r²SCAN+rVV10 in VASP. The learned potential PET-MAD ranked its faces and endings, and with D3 chose the arrangement, and but for magnetic metals and some other magnets set the film's thinning and inner displacements and each slab's far face, which DFT holds as they are. r²SCAN+rVV10 in our DFT code (PAW, 480 eV, dipole correction) relaxed up to 6 Å on each side of the interface, and the same atoms of each slab alone, for up to three pairs of endings. The values are those of the pair with the highest work of separation less the cost of its two cuts, which is the potential's less what the bare slabs gain in DFT. Band edges are those of the unstrained bulk crystals in HSE06, plus any spin–orbit shift from r²SCAN in VASP, lined up by the atoms' potentials in each slab's middle, and followed to the interface along any field there.", "check_against_measurements": {"summary": "The valence offsets were compared with published measurements on 103 pairs, whatever face was measured, and the conduction offsets on 40, many of them derived from measured gaps. They were 0.91 and 0.93 eV off (root mean square). Half of the valence offsets were within 0.38 eV, but 19 missed by over 1 eV, and the worst by 3.9 eV. Sorted afterwards, those with a face that is said to be made neutral by a partly filled plane, or with a warning of a field, did no better than predicting no change, and those with a gap of over 6 eV were about 1.2 eV off. The work and the dipole are unchecked. About a fifth of the library was added after this comparison: most of its magnets, ordered alloys and semimetals, every crystal of over 24 atoms, and those with Pr, Nd or a noble gas.", "properties": {"valence offset": {"bar": "missed, with a mean error in a change of 0.92 eV, against a bar of 0.35 and 1.76 for predicting no change", "least_change_taken_as_resolved": "0.95 eV"}, "conduction offset": {"bar": "missed, with a mean error in a change of 0.70 eV, against a bar of 0.35 and 1.42 for predicting no change", "least_change_taken_as_resolved": "0.95 eV"}}}, "known_limit": "Our DFT code often warns that a k-mesh, which is shifted off Γ, lacks the crystal's symmetry. For 107 bulk crystals with that warning, the HSE06 gaps were within 0.1 eV of VASP's. Its effect on the slabs is untested.", "warnings": ["Nothing tests how far the two crystals would react in time, or whether this interface could be grown. Other faces, endings or oxygen contents can give very different values."], "caution": "Some of these results are doubtful; see the notes after them.", "substrate": {"formula": "Cs2GeF6", "space_group": "Fm-3m", "lattice_lengths_A": [8.836, 8.836, 8.836], "face": "(110)", "cells_in_the_ending": 1, "outer_planes_before_relaxing": "F₂, Cs₂GeF₂ at 1.3 Å, F₂ at 2.6 Å", "on_the_relaxed_bare_face": "each element's outermost atom lies at a depth of 0.0 Å for F, 1.2 Å for Ge and 1.2 Å for Cs", "hse06_gap_eV": 8.79, "r2scan_rvv10_gap_without_spin_orbit_coupling_eV": 7.32, "spin_orbit_coupling_included": true, "bare_ionisation_energy_eV": 10.16, "bare_electron_affinity_eV": 1.37}, "film": {"formula": "GeO2", "space_group": "P4_2/mnm", "lattice_lengths_A": [4.4, 4.4, 2.875], "face": "(110)", "cells_in_the_ending": 1, "outer_planes_before_relaxing": "O, Ge₂O₂ at 1.2 Å, O at 2.4 Å", "on_the_relaxed_bare_face": "each element's outermost atom lies at a depth of 0.0 Å for O and 1.0 Å for Ge", "note": "The lattice lengths are the unstrained crystal's, and the bare levels the strained film's.", "hse06_gap_eV": 3.75, "r2scan_rvv10_gap_without_spin_orbit_coupling_eV": 2.51, "spin_orbit_coupling_included": true, "bare_ionisation_energy_eV": 9.2, "bare_electron_affinity_eV": 5.45}, "fit": "3 cells of GeO₂(110) on 1 of Cs₂GeF₆(110), with [1-10] along [1-10], in 55.2 Å² and 162 atoms; the film is strained by +2.4% and +0.4% in the plane and −0.6% along its normal", "values": {"valence_offset_eV": 3.86, "conduction_offset_eV": -1.18, "work_of_separation_J_per_m2": 0.6, "shortest_distance_across_A": 2.03, "interface_dipole_eV": 2.91, "alignment": "straddling (type I), with the lower conduction edge in GeO₂ and the higher valence edge in GeO₂"}, "standard_errors": {}, "definitions": {"valence_offset_eV": "The film's valence edge less the substrate's.", "conduction_offset_eV": "The film's conduction edge less the substrate's.", "work_of_separation_J_per_m2": "The energy to part the interface into two relaxed slabs, with the film still strained.", "shortest_distance_across_A": "The shortest distance between an atom of the substrate and one of the film.", "interface_dipole_eV": "How far joining raises the film's levels against the substrate's, from where a common vacuum level puts them."}, "search": ["the learned potential PET-MAD, with D3's dispersion, relaxed 32 placings, and has a work of separation of 0.42 J/m² for this one", "Cs₂GeF₆ ends, before relaxing and in one cell of its face, in F₂, Cs₂GeF₂ at 1.3 Å, F₂ at 2.6 Å", "GeO₂ ends, before relaxing and in one cell of its face, in O, Ge₂O₂ at 1.2 Å, O at 2.4 Å"], "other_endings": [], "bonding": "shortest distance across 2.03 Å (Ge–F, the film's atom first); contacts within 1.17 times their covalent radii and 0.7 Å of both atoms' shortest: Ge–F 3.6 per nm² at 2.03–2.05 Å, O–Cs 7.2 per nm² at 2.78–3.19 Å", "structure": {"cell_A": [[6.248, 0.0, 0.0], [0.0, 8.836, 0.0], [0.0, 0.0, 51.2]], "symbols": "F F Cs Cs Ge F F F F F F Cs Cs Ge F F F F F F Cs Cs Ge F F F F F F Cs Cs Ge F F F F F F Cs Cs Ge F F F F F F Cs Cs Ge F F F F O Ge Ge O O O O Ge Ge O O O O Ge Ge O O O O Ge Ge O O O O Ge Ge O O O O Ge Ge O O O O Ge Ge O O O O Ge Ge O O O O Ge Ge O O O O Ge Ge O O O O Ge Ge O O O O Ge Ge O O O O Ge Ge O O O O Ge Ge O O O O Ge Ge O O O O Ge Ge O O O O Ge Ge O O O O Ge Ge O O O", "substrate_atoms": 54, "positions_from_the_learned_potential_A": [[1.8, 4.42, 6.79], [4.44, 4.42, 6.79], [0.0, 6.55, 8.02], [0.0, 2.29, 8.01], [3.12, 4.42, 7.99], [3.12, 2.61, 8.04], [3.12, 6.23, 8.04], [4.4, 4.42, 9.31], [1.85, 4.42, 9.31], [4.98, 0.0, 9.84], [1.27, 0.0, 9.85], [3.12, 2.22, 11.14], [3.13, 6.62, 11.14], [0.0, 0.0, 11.14], [6.25, 7.03, 11.12], [6.25, 1.81, 11.13], [1.28, 0.0, 12.41], [4.97, 0.0, 12.41], [1.84, 4.42, 12.97], [4.41, 4.42, 12.97], [0.0, 6.63, 14.26], [0.0, 2.21, 14.26], [3.12, 4.42, 14.26], [3.12, 2.61, 14.26], [3.12, 6.23, 14.26], [4.41, 4.42, 15.54], [1.84, 4.42, 15.54], [4.97, 0.0, 16.1], [1.28, 0.0, 16.1], [3.12, 2.21, 17.38], [3.12, 6.63, 17.38], [0.0, 0.0, 17.38], [0.0, 7.02, 17.38], [0.0, 1.81, 17.38], [1.28, 0.0, 18.66], [4.97, 0.0, 18.66], [1.84, 4.42, 19.22], [4.41, 4.42, 19.22], [6.22, 6.6, 20.53], [6.24, 2.21, 20.47], [3.12, 4.35, 20.48], [3.11, 2.53, 20.41], [3.12, 6.14, 20.63], [4.41, 4.24, 21.75], [1.86, 4.25, 21.77], [4.73, 8.34, 23.43], [0.71, 0.13, 22.38], [3.11, 2.04, 23.73], [3.34, 5.93, 24.0], [0.19, 8.36, 23.99], [0.36, 6.66, 23.5], [6.13, 1.14, 24.73], [1.88, 8.43, 24.51], [5.99, 7.43, 25.76], [6.11, 7.39, 44.41], [2.99, 7.39, 43.06], [6.11, 0.02, 43.36], [1.84, 0.02, 43.34], [4.14, 0.02, 43.34], [6.11, 7.39, 41.99], [2.99, 7.39, 41.26], [6.11, 7.39, 40.13], [2.99, 0.02, 40.03], [4.88, 0.02, 40.08], [1.1, 0.02, 40.08], [2.99, 7.39, 38.89], [6.11, 7.39, 38.2], [2.99, 7.39, 37.0], [6.11, 0.02, 37.0], [1.78, 0.02, 37.0], [4.2, 0.03, 37.0], [6.11, 7.39, 35.8], [2.99, 7.39, 35.11], [6.11, 7.39, 33.91], [2.99, 0.02, 33.91], [4.9, 0.02, 33.91], [1.08, 0.03, 33.9], [2.99, 7.39, 32.7], [6.11, 7.39, 32.02], [2.98, 7.38, 30.79], [6.12, 8.83, 30.83], [1.78, 0.04, 30.84], [4.21, 0.02, 30.79], [6.1, 7.37, 29.59], [2.96, 7.36, 28.96], [6.09, 7.4, 27.65], [2.99, 0.02, 27.61], [4.94, 0.06, 27.68], [1.04, 0.05, 27.63], [3.03, 7.35, 26.58], [6.11, 1.5, 44.41], [2.99, 1.5, 43.06], [6.11, 2.97, 43.36], [1.84, 2.97, 43.34], [4.14, 2.97, 43.34], [6.11, 1.49, 41.99], [2.99, 1.5, 41.26], [6.11, 1.49, 40.13], [2.99, 2.97, 40.03], [4.88, 2.97, 40.08], [1.1, 2.97, 40.08], [2.99, 1.5, 38.89], [6.11, 1.5, 38.2], [2.99, 1.5, 37.0], [6.11, 2.97, 37.0], [1.78, 2.96, 37.0], [4.2, 2.97, 37.0], [6.11, 1.5, 35.8], [2.99, 1.5, 35.11], [6.11, 1.5, 33.91], [2.99, 2.97, 33.91], [4.9, 2.96, 33.91], [1.08, 2.97, 33.9], [2.99, 1.5, 32.7], [6.11, 1.5, 32.02], [2.99, 1.49, 30.78], [6.1, 2.97, 30.87], [1.77, 2.95, 30.84], [4.19, 2.98, 30.81], [6.13, 1.5, 29.65], [2.98, 1.53, 28.93], [6.12, 1.49, 27.86], [2.98, 2.96, 27.6], [4.95, 2.98, 27.57], [1.02, 2.97, 27.59], [2.96, 1.5, 26.51], [6.11, 4.44, 44.41], [2.99, 4.44, 43.06], [6.11, 5.91, 43.36], [1.84, 5.92, 43.34], [4.14, 5.92, 43.34], [6.11, 4.44, 41.99], [2.99, 4.44, 41.26], [6.11, 4.44, 40.13], [2.99, 5.91, 40.03], [4.88, 5.91, 40.08], [1.1, 5.91, 40.08], [2.99, 4.44, 38.89], [6.11, 4.44, 38.2], [2.99, 4.44, 37.0], [6.11, 5.91, 37.0], [1.78, 5.91, 37.0], [4.2, 5.92, 37.0], [6.11, 4.44, 35.8], [2.99, 4.44, 35.11], [6.11, 4.44, 33.91], [2.99, 5.91, 33.91], [4.9, 5.91, 33.91], [1.08, 5.92, 33.9], [2.99, 4.44, 32.7], [6.11, 4.44, 32.02], [2.96, 4.45, 30.79], [6.1, 5.93, 30.84], [1.74, 5.92, 30.81], [4.2, 5.9, 30.82], [6.12, 4.45, 29.67], [2.96, 4.42, 28.92], [6.1, 4.45, 27.89], [2.97, 5.89, 27.65], [4.93, 5.88, 27.58], [1.01, 5.88, 27.6], [2.99, 4.43, 26.5]], "relaxed_positions_A": [[1.8, 4.42, 6.79], [4.44, 4.42, 6.79], [0.0, 6.55, 8.02], [0.0, 2.29, 8.01], [3.12, 4.42, 7.99], [3.12, 2.61, 8.04], [3.12, 6.23, 8.04], [4.4, 4.42, 9.31], [1.85, 4.42, 9.31], [4.98, 0.0, 9.84], [1.27, 0.0, 9.85], [3.12, 2.22, 11.14], [3.13, 6.62, 11.14], [0.0, 0.0, 11.14], [6.25, 7.03, 11.12], [6.25, 1.81, 11.13], [1.28, 0.0, 12.41], [4.97, 0.0, 12.41], [1.84, 4.42, 12.97], [4.41, 4.42, 12.97], [0.0, 6.63, 14.26], [0.0, 2.21, 14.26], [3.12, 4.42, 14.26], [3.12, 2.61, 14.26], [3.12, 6.23, 14.26], [4.41, 4.42, 15.54], [1.84, 4.42, 15.54], [4.97, 0.0, 16.1], [1.28, 0.0, 16.1], [3.12, 2.21, 17.38], [3.12, 6.63, 17.38], [0.0, 0.0, 17.38], [0.0, 7.02, 17.38], [0.0, 1.81, 17.38], [1.28, 0.0, 18.66], [4.97, 0.0, 18.66], [1.84, 4.42, 19.22], [4.41, 4.42, 19.22], [6.24, 6.58, 20.48], [6.24, 2.23, 20.49], [3.12, 4.4, 20.51], [3.12, 2.6, 20.48], [3.12, 6.21, 20.51], [4.41, 4.39, 21.77], [1.83, 4.39, 21.76], [4.45, 8.77, 24.4], [-0.03, 1.23, 23.18], [3.08, 2.42, 23.94], [3.09, 6.28, 23.95], [-0.05, 8.76, 24.42], [-0.04, 7.44, 23.2], [6.18, 1.28, 25.72], [1.7, 8.76, 24.44], [6.17, 7.41, 25.73], [6.17, 7.29, 44.42], [3.05, 7.29, 43.06], [6.17, -0.07, 43.36], [1.89, -0.07, 43.34], [4.2, -0.07, 43.34], [6.17, 7.29, 42.0], [3.05, 7.29, 41.27], [6.17, 7.29, 40.14], [3.05, -0.07, 40.04], [4.94, -0.07, 40.08], [1.15, -0.07, 40.08], [3.05, 7.29, 38.89], [6.17, 7.29, 38.2], [3.05, 7.29, 37.0], [6.17, -0.07, 37.0], [1.84, -0.08, 37.0], [4.26, -0.07, 37.0], [6.17, 7.29, 35.8], [3.05, 7.29, 35.11], [6.17, 7.29, 33.91], [3.05, -0.07, 33.91], [4.96, -0.08, 33.91], [1.14, -0.07, 33.91], [3.05, 7.29, 32.71], [6.17, 7.29, 32.02], [3.05, 7.29, 30.79], [6.17, 8.76, 30.82], [1.82, -0.07, 30.82], [4.27, -0.07, 30.82], [6.17, 7.27, 29.61], [3.05, 7.28, 28.94], [6.17, 7.3, 27.76], [3.05, -0.07, 27.62], [4.99, -0.07, 27.69], [1.11, -0.07, 27.69], [3.05, 7.28, 26.54], [6.17, 1.4, 44.42], [3.05, 1.4, 43.06], [6.17, 2.87, 43.36], [1.89, 2.87, 43.34], [4.2, 2.87, 43.34], [6.17, 1.4, 42.0], [3.05, 1.4, 41.27], [6.17, 1.4, 40.14], [3.05, 2.87, 40.04], [4.94, 2.87, 40.08], [1.15, 2.87, 40.08], [3.05, 1.4, 38.89], [6.17, 1.4, 38.2], [3.05, 1.4, 37.0], [6.17, 2.87, 37.0], [1.84, 2.87, 37.0], [4.26, 2.88, 37.0], [6.17, 1.4, 35.8], [3.05, 1.4, 35.11], [6.17, 1.4, 33.91], [3.05, 2.87, 33.91], [4.96, 2.87, 33.91], [1.14, 2.88, 33.91], [3.05, 1.4, 32.71], [6.17, 1.4, 32.02], [3.05, 1.4, 30.79], [6.17, 2.86, 30.87], [1.82, 2.88, 30.82], [4.27, 2.88, 30.83], [6.17, 1.42, 29.61], [3.05, 1.42, 28.94], [6.17, 1.4, 27.76], [3.05, 2.88, 27.62], [5.01, 2.9, 27.6], [1.09, 2.9, 27.6], [3.05, 1.42, 26.54], [6.17, 4.35, 44.42], [3.05, 4.34, 43.06], [6.17, 5.82, 43.36], [1.89, 5.82, 43.34], [4.2, 5.82, 43.34], [6.17, 4.34, 42.0], [3.05, 4.35, 41.27], [6.17, 4.34, 40.14], [3.05, 5.82, 40.04], [4.94, 5.82, 40.08], [1.15, 5.82, 40.08], [3.05, 4.35, 38.89], [6.17, 4.35, 38.2], [3.05, 4.34, 37.0], [6.17, 5.82, 37.0], [1.84, 5.81, 37.0], [4.26, 5.82, 37.0], [6.17, 4.35, 35.8], [3.05, 4.35, 35.11], [6.17, 4.34, 33.91], [3.05, 5.82, 33.91], [4.96, 5.81, 33.91], [1.14, 5.82, 33.91], [3.05, 4.35, 32.71], [6.17, 4.35, 32.02], [3.05, 4.35, 30.8], [6.17, 5.83, 30.87], [1.82, 5.81, 30.82], [4.27, 5.81, 30.82], [6.17, 4.35, 29.67], [3.05, 4.35, 28.92], [6.17, 4.35, 27.89], [3.05, 5.81, 27.63], [5.01, 5.79, 27.61], [1.09, 5.79, 27.61], [3.05, 4.35, 26.48]], "largest_force_eV_per_A": 0.106}, "notes_on_the_results": {"warnings": ["The joined cell has rearranged, moving an atom of F in Cs₂GeF₆ by 2.2 Å, and another search could end elsewhere."]}, "run_times": ["structure search with the learned potential PET-MAD and D3 (162 atoms): 773 s on 16 vCPUs (AMD EPYC).", "r²SCAN+rVV10 potentials and edges of a bulk crystal in our DFT code, 2 runs (6 to 9 atoms): 4 to 5 s each on 16 vCPUs (AMD EPYC).", "HSE06 band edges of a bulk crystal in our DFT code, 2 runs (6 to 9 atoms): 5 to 7 s each on 16 vCPUs (AMD EPYC).", "r²SCAN+rVV10 relaxation of a slab in our DFT code, 3 runs (54 to 162 atoms): 69 to 1,584 s each on 16 vCPUs (Intel Xeon).", "r²SCAN+rVV10 single point of a slab in our DFT code, 3 runs (54 to 162 atoms): 57 to 223 s each on 16 vCPUs (Intel Xeon)."]}